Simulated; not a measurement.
{"formula": "LaB12H12", "space_group": "P31c", "property": "orbital make-up of the electronic states", "method": {"name": "r²SCAN, with Löwdin's projections of the states", "program": "our DFT code", "known_error": "In our tests on 61 crystals, our DFT code and VASP agreed within 0.05 eV on a centre and 1 point on a share nine times in ten, but another choice of orbitals often changes a share by 10 to 60% of itself, and typically moves a centre by 0.1 eV, or by 0.3 for an early metal's d and 0.7 for a metal's p."}, "notes": ["Our DFT code projects the states on free atoms' orbitals, made orthogonal by Löwdin's method, and our own script averages over energy, so counts and shares are approximate.", "A shell's centre is the mean energy of the middle 80% of its filled states, over all its element's atoms, and its marks are the means around their 10% and 90% points. Its count includes its share of the bonds, so a formally empty shell has one too.", "Energies are from the valence-band top, and states are counted down to −12 eV, or −17 for La 5d and B 2p. A shell may have gaps between its marks, so its centre is a mean and needn't be a level. Weight in a distant band can pull a mark far out, and the centre too.", "The shares of the highest filled and the lowest empty state are means over any states that are degenerate with them. Those within 0.3 eV can differ, since a flatter band nearby can outweigh that state.", "The rest of the states lies in shells that aren't named, such as most elements' outer s, or in no orbital, as between the atoms. Most metals' empty p shells aren't projected on, so their neighbours' counts and shares take in part of that weight.", "The d shell of La is wide enough to take in part of the neighbours' states, so its weight in the filled states can be too high.", "The f shell of La is empty in the free atom, so its count is mixed in from other states, and its weight in the filled states depends much on the projection.", "r²SCAN puts the empty f levels of La too low, so their share of the lowest empty states can be too high.", "The remaining notes are on the crystal's structure and ground state.", "r²SCAN can choose the wrong magnetic order, or give one to a crystal that really has none."], "caution": "The crystal's structure or ground state is in some doubt; see the notes after the results.", "values": {"filled_shells": {"La 5d": {"electrons_per_atom": 1.4, "centre_eV": -5.45, "lower_mark_eV": -10.7, "upper_mark_eV": -0.1}, "La 4f": {"electrons_per_atom": 0.4, "centre_eV": -1.11, "lower_mark_eV": -7.0, "upper_mark_eV": -0.1}, "B 2p": {"electrons_per_atom": 2.3, "centre_eV": -7.69, "lower_mark_eV": -12.6, "upper_mark_eV": -5.7}, "H 1s": {"electrons_per_atom": 0.9, "centre_eV": -7.93, "lower_mark_eV": -10.7, "upper_mark_eV": -5.9}}, "shares_within_0.3_eV_of_the_valence_band_top_percent": {"La 5d": 47, "La 4f": 28, "B 2p": 15, "H 1s": 4, "the rest": 7}, "shares_within_0.3_eV_of_the_conduction_band_bottom_percent": {"La 5d": 41, "La 4f": 26, "B 2p": 25, "H 1s": 3, "the rest": 5}, "shares_of_the_highest_filled_state_percent": {"La 4f": 38, "La 5d": 36, "B 2p": 14, "H 1s": 4, "the rest": 8}, "shares_of_the_lowest_empty_state_percent": {"La 5d": 60, "B 2p": 31, "H 1s": 3, "La 4f": 2, "the rest": 5}, "other_spins_edge_below_the_valence_band_top_eV": 5.53, "other_spins_edge_above_the_conduction_band_bottom_eV": 0.21, "top_and_bottom_have_opposite_spins": false}, "structure": {"cell": {"a": 7.109, "c": 11.198}, "sites": [["La", "2b", "1/3", "2/3", -0.0167], ["B", "6c", 0.0775, 0.4681, 0.3441], ["B", "6c", 0.1331, 0.723, 0.4013], ["B", "6c", 0.1742, 0.5414, 0.492], ["B", "6c", 0.2112, 0.7037, 0.2528], ["H", "6c", 0.0078, 0.7718, 0.9226], ["H", "6c", 0.0651, 0.4535, 0.578], ["H", "6c", 0.1225, 0.7313, 0.169], ["H", "6c", 0.1044, 0.4347, 0.8174]], "relaxed_in": "r²SCAN", "starting_structure": "a guess, made by putting other elements into another crystal's structure, and relaxing or resizing it with learned potentials"}, "ground_state": {"method": "r²SCAN", "program": "our DFT code", "energy_above_hull_meV_per_atom": 0, "magnetic_order": "ferromagnetic", "kind_of_order_is_decided_in_this_method": false}, "notes_on_the_results": {"notes": ["The remaining notes are on the crystal's structure and ground state.", "The magnetic order is undecided, since the lowest states are too close to rank with confidence.", "In r²SCAN, a gap as narrow as this crystal's is often half the real one, or less."]}, "run_times": {"this_property": ["Our DFT code, r²SCAN single point with density of states (50 atoms, 144 k-points, 405-point k-mesh for the density of states, spin-polarised): 4.2 min on 16 vCPUs (Intel Xeon)."]}}